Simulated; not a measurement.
{"formula": "Rb2FeTe3O12", "space_group": "R-3m", "property": "orbital make-up of the electronic states", "method": {"name": "r²SCAN, with Löwdin's projections of the states", "program": "our DFT code", "known_error": "In our tests on 61 crystals, our DFT code and VASP agreed within 0.05 eV on a centre and 1 point on a share nine times in ten, but another choice of orbitals often changes a share by 10 to 60% of itself, and typically moves a centre by 0.1 eV, or by 0.3 for an early metal's d and 0.7 for a metal's p."}, "notes": ["Our DFT code projects the states on free atoms' orbitals, made orthogonal by Löwdin's method, and our own script averages over energy, so counts and shares are approximate.", "A shell's centre is the mean energy of the middle 80% of its filled states, over all its element's atoms, and its marks are the means around their 10% and 90% points. Its count includes its share of the bonds, so a formally empty shell has one too.", "What a shell has below the lowest energy that is counted, as in the 2s bands of N, O and F, is left out, so its count can be short.", "Energies are from the valence-band top, and states are counted down to −12 eV, or −17 for Rb 4p and Te 5s. A shell may have gaps between its marks, so its centre is a mean and needn't be a level. Weight in a distant band can pull a mark far out, and the centre too.", "The shares of the highest filled and the lowest empty state are means over any states that are degenerate with them. Those within 0.3 eV can differ, since a flatter band nearby can outweigh that state.", "The rest of the states lies in shells that aren't named, such as most elements' outer s, or in no orbital, as between the atoms. Most metals' empty p shells aren't projected on, so their neighbours' counts and shares take in part of that weight.", "These states are calculated without spin–orbit coupling, which would split Rb 4p and Te 5p.", "The remaining notes are on the crystal's structure and ground state.", "r²SCAN can choose the wrong magnetic order, or give one to a crystal that really has none."], "caution": "The crystal's structure or ground state is in some doubt; see the notes after the results.", "values": {"filled_shells": {"Rb 4p": {"electrons_per_atom": 6.0, "centre_eV": -9.2, "lower_mark_eV": -9.3, "upper_mark_eV": -9.1}, "Fe 3d": {"electrons_per_atom": 5.7, "centre_eV": -4.62, "lower_mark_eV": -6.8, "upper_mark_eV": -1.5}, "Te 5s": {"electrons_per_atom": 0.7, "centre_eV": -10.67, "lower_mark_eV": -11.9, "upper_mark_eV": -6.4}, "Te 5p": {"electrons_per_atom": 1.3, "centre_eV": -6.58, "lower_mark_eV": -9.2, "upper_mark_eV": -3.6}, "O 2p": {"electrons_per_atom": 5.0, "centre_eV": -3.29, "lower_mark_eV": -7.2, "upper_mark_eV": -1.3}}, "shares_within_0.3_eV_of_the_valence_band_top_percent": {"O 2p": 64, "Fe 3d": 28, "Te 5p": 2, "Te 5s": 1, "the rest": 5}, "shares_within_0.3_eV_of_the_conduction_band_bottom_percent": {"O 2p": 52, "Fe 3d": 35, "Te 5s": 3, "Te 5p": 2, "the rest": 8}, "shares_of_the_highest_filled_state_percent": {"O 2p": 64, "Fe 3d": 30, "Te 5p": 2, "the rest": 5}, "shares_of_the_lowest_empty_state_percent": {"O 2p": 49, "Fe 3d": 35, "Te 5s": 5, "Te 5p": 2, "the rest": 8}}, "structure": {"cell": {"a": 7.174, "c": 17.195}, "sites": [["Rb", "6c", 0, 0, 0.3694], ["Fe", "3a", 0, 0, 0], ["Te", "9d", 0.5, 0, 0.5], ["O", "18h", 0.1285, 0.8715, 0.939], ["O", "18h", 0.1314, 0.8686, 0.1939]], "relaxed_in": "r²SCAN", "starting_structure": "a guess, made by putting other elements into another crystal's structure, and relaxing or resizing it with learned potentials"}, "ground_state": {"method": "r²SCAN", "program": "our DFT code", "energy_above_hull_meV_per_atom": 0, "magnetic_order": "antiferromagnetic"}, "notes_on_the_results": {"notes": ["The highest energy at which Rb 4p holds most of the states is −9.03 eV, with no empty range between that and the next filled states.", "The remaining notes are on the crystal's structure and ground state.", "A distortion to a lower symmetry strains the crystal by up to 1.5% and shifts atoms by up to 0.06 Å, which is averaged out in the structure that is given.", "The ground state's band edges weren't searched for again with spin–orbit coupling, so its gap with that may be too wide.", "Without a U, the gap in r²SCAN of a compound with moments on an open d shell can be several times too narrow."]}, "run_times": {"this_property": ["Our DFT code, r²SCAN single point with density of states (36 atoms, 5×5×5 k-mesh, 10×10×10 k-mesh for the density of states, spin-polarised): 7.2 min on 16 vCPUs (Intel Xeon)."]}}